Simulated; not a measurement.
{"formula": "Y4Si7", "space_group": "C2/m", "property": "orbital make-up of the electronic states", "method": {"name": "r²SCAN, with Löwdin's projections of the states", "program": "our DFT code", "known_error": "In our tests on 61 crystals, our DFT code and VASP agreed within 0.05 eV on a centre and 1 point on a share nine times in ten, but another choice of orbitals often changes a share by 10 to 60% of itself, and typically moves a centre by 0.1 eV, or by 0.3 for an early metal's d and 0.7 for a metal's p."}, "notes": ["Our DFT code projects the states on free atoms' orbitals, made orthogonal by Löwdin's method, and our own script averages over energy, so counts and shares are approximate.", "A shell's centre is the mean energy of the middle 80% of its filled states, over all its element's atoms, and its marks are the means around their 10% and 90% points. Its count includes its share of the bonds, so a formally empty shell has one too.", "Energies are from the Fermi level, and states are counted down to −17 eV. A shell may have gaps between its marks, so its centre is a mean and needn't be a level. Weight in a distant band can pull a mark far out, and the centre too.", "Densities of states are of both spins, and are converged to about 5%, except beside narrow peaks and in dips. Those at the Fermi level are averaged over about 0.1 eV, so beside a steep edge they take in its tail.", "The rest of the states lies in shells that aren't named, such as most elements' outer s, or in no orbital, as between the atoms. Most metals' empty p shells aren't projected on, so their neighbours' counts and shares take in part of that weight.", "The d shell of Y is wide enough to take in part of the neighbours' states, so its weight in the filled states and at the Fermi level can be too high."], "caution": "The crystal's structure or ground state is in some doubt; see the notes after the results.", "structure": {"cell": {"a": 8.174, "b": 7.944, "c": 13.617, "beta": 91.26}, "sites": [["Y", "4i", 0.1273, 0, 0.1279], ["Y", "4i", 0.3727, 0, 0.8734], ["Y", "8j", 0.1342, 0.2533, 0.372], ["Si", "4i", 0.1157, 0, 0.6814], ["Si", "4i", 0.3614, 0, 0.4652], ["Si", "4i", 0.3831, 0, 0.2933], ["Si", "8j", 0.1212, 0.2389, 0.7875], ["Si", "8j", 0.1236, 0.2511, 0.9588]], "relaxed_in": "r²SCAN", "starting_structure": "a guess, made by putting other elements into another crystal's structure, and relaxing or resizing it with learned potentials"}, "values": {"filled_shells": {"Y 4d": {"electrons_per_atom": 2.3, "centre_eV": -2.9, "lower_mark_eV": -8.4, "upper_mark_eV": -0.5}, "Si 3p": {"electrons_per_atom": 2.9, "centre_eV": -4.23, "lower_mark_eV": -8.6, "upper_mark_eV": -1.6}}, "states_at_the_fermi_level_per_eV_per_atom": 0.44, "mean_states_per_eV_per_atom_in_ranges_from_the_fermi_level": {"−1.5 to 0 eV": 0.29, "−0.3 to 0 eV": 0.38, "0 to 0.3 eV": 0.49, "0 to 1.5 eV": 0.52}, "shares_at_the_fermi_level_percent": {"Y 4d": 45, "Si 3p": 31, "the rest": 23}, "states_at_the_fermi_level_per_eV_per_atom_of_its_element": {"Y 4d": 0.55, "Si 3p": 0.22}}, "ground_state": {"method": "r²SCAN", "program": "our DFT code", "energy_above_hull_meV_per_atom": 68, "magnetic_order": "none"}, "notes_on_the_results": {"notes": ["Within 1.5 eV of the Fermi level the density of states, per eV and atom and averaged over about 0.1 eV, is highest (0.59) at +1.00 eV. Within 1.5 eV of the Fermi level it is lowest (0.16) at −1.20 eV.", "The remaining notes are on the crystal's structure and ground state.", "Learned potentials relaxed some other structures of this formula and put them higher, and DFT didn't calculate them, so one may still be lower."]}, "run_times": {"this_property": ["Our DFT code, r²SCAN single point with density of states (22 atoms, 108 k-points, 720-point k-mesh for the density of states): 69 s on 16 vCPUs (AMD EPYC)."]}}